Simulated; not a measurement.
{"reaction": "Ga(CH3)(OH)2 + H2O → Ga(OH)3 + CH4", "what": "Protolysis in the gas: the OH of H2O takes the place of CH3 on Ga, and that leaves with its H.", "about": "One reaction of two uncharged molecules in the gas. The first is a precursor for atomic layer or chemical vapour deposition, a fragment of one or the product of its earlier exchanges, and the other a co-reactant, etchant, by-product or radical that it may meet. Such reactions run where doses overlap, and are only analogues of those on a surface. The reaction was listed by rule, so the same pair may react faster in another way, and its molecules may never have been made. Each is taken as a monomer, though some, such as BH3 and many of Al's, dimerise. Formulas show which atoms are joined, and no multiple bonds.", "method": {"program": "PySCF 2.15.1, in Gaussian basis sets with density fitting. Elements beyond Kr have scalar-relativistic core potentials, and lighter ones no relativity.", "search": "The learned potential OrbMol-v2 searched each molecule's shapes, conformers and spins. It sought the path from random guesses with the bonds half made, and by drawing the free molecules together, and followed each saddle down on both sides. Isomers of one complex are taken to interconvert freely.", "structures": "The lowest few forms of each molecule and the lowest path's saddles were relaxed in ωB97X-D3(BJ), in def2-TZVP with def2-SVP on C and H. So were that path's intermediates, and the reactants' complex and the deepest one where the potential binds them by over 34 kJ/mol, in one whole spin. That functional also gave the harmonic vibrations (by finite differences), the dipoles, the Mayer bond orders and the Hirshfeld charges, whose free atoms are spherical, spin-restricted Hartree–Fock ones.", "energies": "Single points on those structures in def2-TZVPD, with no counterpoise correction. ωB97M-V is the main method, and each molecule has the spin that is lowest in it. Open shells are unrestricted, and so is a singlet saddle, pair's complex or molecule with a partly filled d shell, where ωB97X-D3(BJ) finds that lower. Those states were tested for stability only in that functional, from which the others start. The d⁰ molecules of Cr, Ru and Os were tested too, unless a doubt says otherwise, but are taken as open shells only where all four functionals prefer that by 8 kJ/mol or more, since exact exchange favours it. Other singlet molecules are restricted and untested. r²SCAN has no exact exchange, and usually puts barriers too low. Spin–orbit coupling is left out, but for the levels of free O, OH and halogen atoms, which are from separate first-order PBE0 runs in our DFT code.", "CCSD(T)": "On restricted Hartree–Fock orbitals with a frozen core, in def2-TZVPP, plus MP2's change on going to def2-QZVPP. It isn't extrapolated to a complete basis. Transition metals' outer s and p shells, and the d shells of Ga to Br and In to I, are correlated in these valence bases with no counterpoise correction, which overbinds their saddles and complexes (by up to 26 kJ/mol, or 39%, in a few tests in MP2).", "thermal_terms": "Ideal gases at 1 bar, of rigid rotors with unscaled harmonic vibrations, each in one conformer. The entropy of modes under about 100 cm⁻¹ is damped by Grimme's formula. All the methods share these terms.", "rates": "Transition-state theory from the free reactants over each saddle, with Eckart's tunnelling. That is in series with their meeting, as hard spheres 5 Å across, and with the products' parting, by detailed balance with such a meeting (or for a single product, with its falling apart at kT/h). They're forward rates, in the limit of high pressure, with any complex in a steady state. An error of 10 kJ/mol changes one eightfold at 300 °C. The shared entropies' error can be tenfold too, and isn't in the spread."}, "known_errors": ["Against measurements on small molecules, ωB97M-V missed three of our five marks. Its reaction enthalpies are off by 7 kJ/mol on average (8%) in 27 cases with no transition metal, which passed, and by 20 (24%) in 14 with one, which missed. Its 16 rates of abstraction are off threefold on average, which passed. Its 12 other rates are off twentyfold, and their changes between like cases by 106%, which missed. The worst are its only two of transition metals: Ti(NMe2)4 with NH3 is ten million times too slow, for no known reason, and Fe(CO)4 with H2, which changes spin, 20,000 times too fast. Its 20 activation energies are off by 7 kJ/mol (42%), which missed. In that order CCSD(T), which lacks that Ti case, is off by 6%, 16%, elevenfold, eightfold and 21%. Four more cases have no calculated rate. Nearly all the rates are of silanes and germanes, and none is of Mo, W, Ru, Rh or Ir, nor of an exchange between centres, a silylation, an addition to an oxo or a transfer of O.", "In 47 random cases with a rate, most of them small, a separate search from other random starts gave one over ten times higher in 1 (2%), by 300,000 times, and over ten times lower in 2.", "DFT refines only the potential's lowest saddle for a stage, unless that fails. "], "molecules": {"Ga(CH3)(OH)2": {"spin": "singlet", "reacting_bonds": ["Ga–C 1.94 Å, order 1.09"], "charges_e": ["Ga +0.61"], "dipole_D": 2.34, "symmetry_number": 1}, "H2O": {"spin": "singlet", "reacting_bonds": ["H–O 0.96 Å, order 1.00"], "dipole_D": 2.05, "symmetry_number": 2}, "Ga(OH)3": {"spin": "singlet", "reacting_bonds": ["Ga–O 1.78 Å, order 1.16"], "charges_e": ["Ga +0.69"], "dipole_D": 0.01, "symmetry_number": 3}, "CH4": {"spin": "singlet", "reacting_bonds": ["H–C 1.10 Å, order 1.00"], "dipole_D": 0.0, "symmetry_number": 12}}, "reaction_enthalpy_at_298_K_kJ_mol": {"ωB97M-V": -55.6, "PW6B95-D3(BJ)": -58.4, "PBE0-D3(BJ)": -52.8, "r²SCAN-D4": -61.0, "CCSD(T)": -57.1, "range": "8.2 kJ/mol, 14% of their mean size", "signs": "agree"}, "of_which_zero_point_kJ_mol": 2.9, "reaction_entropy_at_298_K_J_mol_K": -28.7, "ωB97M-V_reaction_free_energy_at_1_bar_kJ_mol": {"100 °C": -45.2, "200 °C": -42.7, "300 °C": -40.2, "400 °C": -37.7}, "paths": [{"whole_spin": "singlet", "tries": 312, "path": "The lowest found. A lower one may exist.", "stages": [{"saddle_between": "the reactants' complex and the products' complex, by descents in DFT", "imaginary_mode_cm-1": "1421i", "enthalpy_over_the_free_reactants_at_298_K_kJ_mol": {"ωB97M-V": 70.6, "PW6B95-D3(BJ)": 72.2, "PBE0-D3(BJ)": 62.1, "r²SCAN-D4": 51.1, "CCSD(T)": 73.2, "range": "22.1 kJ/mol, 34% of their mean size", "signs": "agree"}, "of_which_zero_point_kJ_mol": -4.0, "entropy_at_298_K_J_mol_K": -148.6, "parting": ["Ga–C 2.17 Å, order 0.59", "H–O 1.26 Å, order 0.41"], "forming": ["Ga–O 1.95 Å, order 0.64", "H–C 1.42 Å, order 0.45"], "other_bonds_between_the_two": ["Ga–H 1.85 Å, order 0.13"], "charge_on_the_first_reactants_atoms_e": 0.03, "structure_Å": "Ga 0.00 0.00 0.00; C -0.51 1.50 1.47; H -0.93 0.72 2.12; H 0.04 2.16 2.17; H -1.33 2.10 1.04; O -1.13 -0.08 -1.38; H -1.22 0.74 -1.87; O 0.51 -1.52 0.80; H 0.16 -2.31 0.38; O 1.51 1.22 -0.16; H 0.71 1.53 0.75; H 2.36 0.87 0.14"}], "lowest_complexes_found": [{"what": "the reactants' complex", "enthalpy_over_the_free_reactants_at_298_K_kJ_mol": {"ωB97M-V": -51.0, "PW6B95-D3(BJ)": -46.3, "PBE0-D3(BJ)": -48.8, "r²SCAN-D4": -53.8, "range": "7.5 kJ/mol, 15% of their mean size", "signs": "agree"}, "entropy_at_298_K_J_mol_K": -136.5, "parting": ["Ga–C 1.96 Å, order 1.07", "H–O 0.97 Å, order 0.96"], "forming": ["Ga–O 2.19 Å, order 0.34", "H–C 3.20 Å, order 0.00"], "charge_on_the_first_reactants_atoms_e": -0.17}]}], "rates": {"°C": [100, 200, 300, 400], "log10_rate_constant_cm3_per_molecule_and_s": {"ωB97M-V": [-23.4, -21.4, -20.0, -19.0], "PW6B95-D3(BJ)": [-23.6, -21.6, -20.1, -19.1], "PBE0-D3(BJ)": [-22.2, -20.4, -19.2, -18.3], "r²SCAN-D4": [-20.7, -19.2, -18.2, -17.4], "CCSD(T)": [-23.7, -21.7, -20.2, -19.1], "range": [3.0, 2.5, 2.0, 1.7]}, "ωB97M-V_log10_chance_per_collision": [-14.1, -12.2, -10.8, -9.8], "ωB97M-V_limited_at_300_°C_by": "a saddle", "ωB97M-V_tunnelling_factor_at_the_highest_saddle": [4.9, 2.4, 1.8, 1.5]}, "run_times": ["search over shapes, conformers and spins, with the learned potential OrbMol-v2, 4 runs (3 to 9 atoms): 9 to 23 s each on 4 vCPUs (AMD EPYC, Intel Xeon).", "ωB97X-D3(BJ) relaxations and vibrations, and single points in four functionals, in PySCF, 3 runs (3 to 9 atoms): 15 to 220 s each on 4 vCPUs (AMD EPYC).", "ωB97X-D3(BJ) relaxations and vibrations, and single points in four functionals, in PySCF (7 atoms): 96 s on 8 vCPUs (AMD EPYC).", "search for a reaction's path, with the learned potential OrbMol-v2, 2 runs (12 atoms): 237 to 349 s each on 16 vCPUs (AMD EPYC).", "ωB97X-D3(BJ) saddle search and vibrations, and single points in four functionals, in PySCF (12 atoms): 712 s on 8 vCPUs (Intel Xeon).", "ωB97X-D3(BJ) relaxation of a complex, its vibrations, and single points in four functionals, in PySCF (12 atoms): 309 s on 8 vCPUs (Intel Xeon).", "CCSD(T) in a triple-zeta basis, and MP2 in that and a quadruple-zeta one, in PySCF (12 atoms): 1,072 s on 16 vCPUs (AMD EPYC).", "CCSD(T) in a triple-zeta basis, and MP2 in that and a quadruple-zeta one, in PySCF, 2 runs (7 to 9 atoms): 174 to 194 s each on 8 vCPUs (AMD EPYC, Intel Xeon).", "CCSD(T) in a triple-zeta basis, and MP2 in that and a quadruple-zeta one, in PySCF, 2 runs (3 to 5 atoms): 5 to 7 s each on 4 vCPUs (AMD EPYC)."]}